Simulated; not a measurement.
{"reaction": "Ir(Me-amd)(CO)2 + BH3 → IrH(CO)2 + BH2N(C(CH3)(NCH3))(CH3)", "what": "Exchange of ligands in the gas: Me-amd on Ir changes places with H on the B of BH3.", "abbreviations": {"Me-amd": "N,N'-dimethylacetamidinate, C4H9N2"}, "about": "One reaction of two uncharged molecules in the gas. The first is a precursor for atomic layer or chemical vapour deposition, a fragment of one or the product of its earlier exchanges, and the other a co-reactant, etchant, by-product or radical that it may meet. Such reactions run where doses overlap, and are only analogues of those on a surface. The reaction was listed by rule, so the same pair may react faster in another way, and its molecules may never have been made. Each is taken as a monomer, though some, such as BH3 and many of Al's, dimerise. Formulas show which atoms are joined, and no multiple bonds.", "method": {"program": "PySCF 2.15.1, in Gaussian basis sets with density fitting. Elements beyond Kr have scalar-relativistic core potentials, and lighter ones no relativity.", "search": "The learned potential OrbMol-v2 searched each molecule's shapes, conformers and spins. It sought the path from random guesses with the bonds half made, and by drawing the free molecules together, and followed each saddle down on both sides. Isomers of one complex are taken to interconvert freely.", "structures": "The lowest few forms of each molecule and the lowest path's saddles were relaxed in ωB97X-D3(BJ), in def2-TZVP with def2-SVP on C and H. So were that path's intermediates, and the reactants' complex and the deepest one where the potential binds them by over 34 kJ/mol, in one whole spin. That functional also gave the harmonic vibrations (by finite differences), the dipoles, the Mayer bond orders and the Hirshfeld charges, whose free atoms are spherical, spin-restricted Hartree–Fock ones.", "energies": "Single points on those structures in def2-TZVPD, with no counterpoise correction. ωB97M-V is the main method, and each molecule has the spin that is lowest in it. Open shells are unrestricted, and so is a singlet saddle, pair's complex or molecule with a partly filled d shell, where ωB97X-D3(BJ) finds that lower. Those states were tested for stability only in that functional, from which the others start. The d⁰ molecules of Cr, Ru and Os were tested too, unless a doubt says otherwise, but are taken as open shells only where all four functionals prefer that by 8 kJ/mol or more, since exact exchange favours it. Other singlet molecules are restricted and untested. r²SCAN has no exact exchange, and usually puts barriers too low. Spin–orbit coupling is left out, but for the levels of free O, OH and halogen atoms, which are from separate first-order PBE0 runs in our DFT code.", "thermal_terms": "Ideal gases at 1 bar, of rigid rotors with unscaled harmonic vibrations, each in one conformer. The entropy of modes under about 100 cm⁻¹ is damped by Grimme's formula. All the methods share these terms.", "rates": "Transition-state theory from the free reactants over each saddle, with Eckart's tunnelling. That is in series with their meeting, as hard spheres 5 Å across, and with the products' parting, by detailed balance with such a meeting (or for a single product, with its falling apart at kT/h). They're forward rates, in the limit of high pressure, with any complex in a steady state. An error of 10 kJ/mol changes one eightfold at 300 °C. The shared entropies' error can be tenfold too, and isn't in the spread."}, "known_errors": ["Against measurements on small molecules, ωB97M-V missed three of our five marks. Its reaction enthalpies are off by 7 kJ/mol on average (8%) in 27 cases with no transition metal, which passed, and by 20 (24%) in 14 with one, which missed. Its 16 rates of abstraction are off threefold on average, which passed. Its 12 other rates are off twentyfold, and their changes between like cases by 106%, which missed. The worst are its only two of transition metals: Ti(NMe2)4 with NH3 is ten million times too slow, for no known reason, and Fe(CO)4 with H2, which changes spin, 20,000 times too fast. Its 20 activation energies are off by 7 kJ/mol (42%), which missed. In that order CCSD(T), which lacks that Ti case, is off by 6%, 16%, elevenfold, eightfold and 21%. Four more cases have no calculated rate. Nearly all the rates are of silanes and germanes, and none is of Mo, W, Ru, Rh or Ir, nor of an exchange between centres, a silylation, an addition to an oxo or a transfer of O.", "In 47 random cases with a rate, most of them small, a separate search from other random starts gave one over ten times higher in 1 (2%), by 300,000 times, and over ten times lower in 2.", "DFT refines only the potential's lowest saddle for a stage, unless that fails. "], "molecules": {"Ir(Me-amd)(CO)2": {"spin": "singlet", "reacting_bonds": ["Ir–N 2.08 Å, order 0.51; summed over that group's 2 donor atoms, 1.02"], "charges_e": ["Ir +0.06"], "dipole_D": 4.9, "symmetry_number": 1}, "BH3": {"spin": "singlet", "reacting_bonds": ["B–H 1.20 Å, order 0.98"], "charges_e": ["B +0.18"], "dipole_D": 0.0, "symmetry_number": 6}, "IrH(CO)2": {"spin": "singlet", "reacting_bonds": ["Ir–H 1.54 Å, order 0.97"], "charges_e": ["Ir -0.01"], "dipole_D": 1.49, "symmetry_number": 1}, "BH2N(C(CH3)(NCH3))(CH3)": {"spin": "singlet", "reacting_bonds": ["B–N 1.60 Å, order 0.81; summed over that group's 2 donor atoms, 1.62"], "charges_e": ["B +0.03"], "dipole_D": 4.23, "symmetry_number": 2}}, "reaction_enthalpy_at_298_K_kJ_mol": {"ωB97M-V": 31.4, "PW6B95-D3(BJ)": 17.2, "PBE0-D3(BJ)": 19.6, "r²SCAN-D4": 28.8, "range": "14.2 kJ/mol, 59% of their mean size", "signs": "agree"}, "of_which_zero_point_kJ_mol": 7.2, "reaction_entropy_at_298_K_J_mol_K": 32.4, "ωB97M-V_reaction_free_energy_at_1_bar_kJ_mol": {"100 °C": 18.6, "200 °C": 14.3, "300 °C": 9.9, "400 °C": 5.5}, "paths": [{"whole_spin": "singlet", "tries": 64, "path": "The lowest found. A lower one may exist.", "stages": [{"saddle_between": "the reactants' complex and an intermediate with both the old and the new bonds, by descents in DFT", "imaginary_mode_cm-1": "87i", "enthalpy_over_the_free_reactants_at_298_K_kJ_mol": {"ωB97M-V": -101.5, "PW6B95-D3(BJ)": -99.9, "PBE0-D3(BJ)": -108.8, "r²SCAN-D4": -104.4, "range": "8.9 kJ/mol, 9% of their mean size", "signs": "agree"}, "of_which_zero_point_kJ_mol": 17.7, "entropy_at_298_K_J_mol_K": -180.5, "parting": ["Ir–N 2.10 Å, order 0.46; summed over that group's 2 donor atoms, 0.80", "B–H 1.26 Å, order 0.81"], "forming": ["Ir–H 2.10 Å, order 0.12", "B–N 1.62 Å, order 0.66"], "charge_on_the_first_reactants_atoms_e": 0.34, "structure_Å": "Ir 0.00 0.00 0.00; C -1.29 -2.17 2.10; H -1.11 -2.58 3.10; H -1.28 -2.98 1.36; H -2.29 -1.71 2.08; N -0.31 -1.17 1.72; C 0.71 -0.78 2.39; C 1.23 -1.28 3.69; H 2.21 -1.74 3.54; H 0.56 -2.01 4.16; H 1.36 -0.42 4.37; N 1.32 0.30 1.71; C 2.77 0.42 1.81; H 3.09 1.21 1.12; H 3.08 0.72 2.83; H 3.27 -0.52 1.53; C -1.01 -0.90 -1.24; O -1.63 -1.53 -1.98; C 0.67 1.08 -1.35; O 1.12 1.75 -2.17; B 0.47 1.65 2.01; H -0.56 1.57 1.29; H 0.10 1.67 3.17; H 1.16 2.59 1.68"}, {"saddle_between": "an intermediate with both the old and the new bonds and the products' complex, by descents on the potential, whose saddle is like this one", "imaginary_mode_cm-1": "240i", "enthalpy_over_the_free_reactants_at_298_K_kJ_mol": {"ωB97M-V": -153.8, "PW6B95-D3(BJ)": -154.6, "PBE0-D3(BJ)": -165.0, "r²SCAN-D4": -164.6, "range": "11.2 kJ/mol, 7% of their mean size", "signs": "agree"}, "of_which_zero_point_kJ_mol": 14.5, "entropy_at_298_K_J_mol_K": -175.0, "parting": ["Ir–N 2.07 Å, order 0.49", "B–H 2.04 Å, order 0.13"], "forming": ["Ir–H 1.63 Å, order 0.76", "B–N 1.52 Å, order 0.92; summed over that group's 2 donor atoms, 0.97"], "other_bonds_between_the_two": ["Ir–B 2.30 Å, order 0.57"], "charge_on_the_first_reactants_atoms_e": 0.2, "structure_Å": "Ir 0.00 0.00 0.00; C -0.43 -2.51 1.78; H -0.77 -2.51 2.83; H 0.06 -3.47 1.57; H -1.33 -2.43 1.15; N 0.43 -1.37 1.49; C 1.55 -1.21 2.18; C 1.86 -2.11 3.35; H 2.87 -1.95 3.73; H 1.77 -3.16 3.05; H 1.14 -1.94 4.17; N 2.38 -0.23 1.82; C 3.46 0.21 2.69; H 3.81 1.18 2.32; H 3.13 0.33 3.73; H 4.32 -0.48 2.66; C -0.41 -1.36 -1.35; O -0.57 -2.11 -2.19; C -0.34 1.44 -1.13; O -0.53 2.36 -1.79; B 2.22 0.40 0.44; H 2.67 1.51 0.37; H 2.48 -0.36 -0.47; H 0.43 1.15 1.07"}], "lowest_complexes_found": [{"what": "an intermediate with both the old and the new bonds", "enthalpy_over_the_free_reactants_at_298_K_kJ_mol": {"ωB97M-V": -226.9, "PW6B95-D3(BJ)": -228.6, "PBE0-D3(BJ)": -243.6, "r²SCAN-D4": -237.7, "range": "16.7 kJ/mol, 7% of their mean size", "signs": "agree"}, "entropy_at_298_K_J_mol_K": -187.1, "parting": ["Ir–N 2.08 Å, order 0.51", "B–H 1.31 Å, order 0.68"], "forming": ["Ir–H 1.87 Å, order 0.29", "B–N 1.51 Å, order 0.92; summed over that group's 2 donor atoms, 0.96"], "other_bonds_between_the_two": ["Ir–B 2.25 Å, order 0.16", "Ir–H 1.87 Å, order 0.28"], "charge_on_the_first_reactants_atoms_e": 0.16}, {"what": "the reactants' complex", "enthalpy_over_the_free_reactants_at_298_K_kJ_mol": {"ωB97M-V": -109.9, "PW6B95-D3(BJ)": -104.6, "PBE0-D3(BJ)": -111.8, "r²SCAN-D4": -107.8, "range": "7.2 kJ/mol, 7% of their mean size", "signs": "agree"}, "entropy_at_298_K_J_mol_K": -165.7, "parting": ["Ir–N 2.09 Å, order 0.49; summed over that group's 2 donor atoms, 0.94", "B–H 1.22 Å, order 0.94"], "forming": ["Ir–H 3.06 Å, order 0.00", "B–N 1.65 Å, order 0.69"], "charge_on_the_first_reactants_atoms_e": 0.43}]}], "rates": {"°C": [100, 200, 300, 400], "log10_rate_constant_cm3_per_molecule_and_s": {"ωB97M-V": [-12.2, -11.1, -10.4, -9.9], "PW6B95-D3(BJ)": [-10.2, -9.7, -9.4, -9.3], "PBE0-D3(BJ)": [-10.5, -9.9, -9.5, -9.3], "r²SCAN-D4": [-11.8, -10.8, -10.2, -9.8], "range": [2.0, 1.4, 1.0, 0.6]}, "ωB97M-V_log10_chance_per_collision": [-3.0, -1.9, -1.3, -0.9], "ωB97M-V_limited_at_300_°C_by": "the products' parting, so this is only a ceiling, and the need to line up can make the real rate far lower", "ωB97M-V_tunnelling_factor_at_the_highest_saddle": [1.0, 1.0, 1.0, 1.0]}, "doubts": ["Some of these results are doubtful; see the notes after them."], "notes_on_the_results": {"doubts": ["Its highest saddle lies below the free reactants in electronic energy, where transition-state theory overstates the rate. No barrier was sought on the way into the complex before it.", "At 100 °C and 1 bar a complex's free energy in ωB97M-V is 158 kJ/mol under both the free reactants' and the products'. So once collisions have cooled it the pair can be held there, and the products may come far more slowly than this rate, which counts only free reactants."]}, "run_times": ["search over shapes, conformers and spins, with the learned potential OrbMol-v2, 4 runs (4 to 20 atoms): 12 to 117 s each on 4 vCPUs (AMD EPYC).", "ωB97X-D3(BJ) relaxations and vibrations, and single points in four functionals, in PySCF, 2 runs (6 to 20 atoms): 769 to 1,633 s each on 16 vCPUs (AMD EPYC).", "ωB97X-D3(BJ) relaxations and vibrations, and single points in four functionals, in PySCF (4 atoms): 14 s on 4 vCPUs (AMD EPYC).", "ωB97X-D3(BJ) relaxations and vibrations, and single points in four functionals, in PySCF (18 atoms): 461 s on 8 vCPUs (AMD EPYC).", "search for a reaction's path, with the learned potential OrbMol-v2 (24 atoms): 816 s on 16 vCPUs (AMD EPYC).", "ωB97X-D3(BJ) saddle search and vibrations, and single points in four functionals, in PySCF, 2 runs (24 atoms): 2,167 to 4,762 s each on 16 vCPUs (AMD EPYC, Intel Xeon).", "ωB97X-D3(BJ) relaxation of a complex, its vibrations, and single points in four functionals, in PySCF, 2 runs (24 atoms): 2,126 to 2,333 s each on 16 vCPUs (AMD EPYC)."]}